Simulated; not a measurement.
{"series": "Thermal ALD on Ru(10-15) from Ru(acac)2(CO)2", "what_changes": "the co-reactant", "about": "These values are gathered from the members' own records, and the series may have further members that aren't given here. A pair of members is compared in the methods that have both. The methods disagree on it if two put it in opposite orders, each by more than any stated margin, and it's otherwise too close to tell if one is within that margin. Signs are counted likewise. A percentage is null where the mean size is within the margin. Agreement between methods doesn't show that they're right.", "quantities": [{"quantity": "the lowest temperature at which the film grows, limited or not, in K", "methods_and_checks": ["Our own mean-field simulations of thermal ALD on one face of the film, every 25 °C from 50 to 650 °C, with rate constants from plane-wave DFT: rev-vdW-DF2's structures and vibrations, and each functional's single points. Doses are 10 Pa of the precursor for 2 s and 100 Pa of each co-reactant for 10 s. optB88-vdW is close kin to rev-vdW-DF2, and RPBE has no dispersion, which can give a molecule a false barrier to landing. The model has only the film's own surface and buries free carbon only where a quantity says so, so it can miss the decomposition that ends a real window. It assumes that by-products never return, so that an uphill cycle can run, that a dose of Si or B limits itself, and that just one layer of a compound film can react in a cycle, and mixes freely. It also assumes that H and a co-reactant's own species don't crowd the precursor's, though in DFT's layers they do. Many windows rest on that, so a note gives rev-vdW-DF2's value with shared crowding where it differs. Each cycle has its own list of steps, whose choice can change a carbon-bearing precursor's growth hundreds of times, and decide whether there is any. A full layer can jam, since a step's products need their whole size in it, which can give a false lack of growth. Growth can be very sensitive to those sizes: making one residue 7% smaller cut one cycle's a hundredfold, and giving fragments that differ only in H their own sizes, in place of one, moved some onsets by over 200 K, in several functionals alike. Growth counts as the film's where it's near its composition, the precursor doesn't go on depositing with its residues, and no one foreign solid stays favoured, with over one atom a nm² of its foreign elements on the face, through all the doses (in unlimited growth, the precursor's) of the last cycle, or of most of the last ones where they swing. One usually is after some dose, so a real film may be impure. Growth doesn't count as self-limited where a longer dose of the precursor, or of a co-reactant with Al or Zn, was found to raise the deposit steeply, to several layers. All four functionals put every checked deposition from a halide, a carbonyl or RuO4 too far uphill, by about half of its enthalpy's mean size, so a lack of growth, or etching, may be false even where they agree. This model missed our pass mark against published processes (70% of each outcome right, and temperatures within 50 K, better than guessing their median and 75% in order). So did an earlier version, whose cases guided its changes. It ran at its own doses, on flat faces, and is fitted to no case, but wasn't built blind to any. Growth counted, self-limited or not, at any temperature that the paper tried, unless one foreign solid stayed favoured. The figures are rev-vdW-DF2's. Its new cases are too few for a pass. Of 6 processes that grew the metal, it grew it in 3, but all of those are just old cases with one more dose. In 6 that grew an oxide or a nitride, it grew no metal, but nothing else either. For 7 precursors, its temperatures of decomposition were a mean 219 K from the published ones (42% of the absolute temperature; +162 K with its sign), or 120 K (23%; +40 K) if their carbon can become graphite, against 85 K for guessing their median. Many of the published ones are only upper bounds, and one is disputed. On the old cases, which are no test of the changes, it grew the metal in 19 of the 24 that did (RPBE in 4, and rev-vdW-DF2 in 2 if every adsorbate crowds every other), and wrongly in 3 of the 11 that didn't. It was off by 78 K (16%; +58 K) in 18 lowest reported temperatures of growth, against 47 K for guessing, and by 267 K (50%; +255 K) in 8 of decomposition, or 126 K (24%; +37 K) with graphite, against 86 K. Temperatures outside 50 to 650 °C count as those ends, and without graphite 9 of the 15 precursors didn't decompose below 650 °C. Most of the processes that grew the metal burn the ligands of Ru, Rh or Ir, and none confirms the model's growth from a chloride, or of a silicide or an aluminide. The model also missed our pass mark on published processes for Co, Cu, Ni, Pt, W and four nitrides, with no silicide or aluminide among them. They were listed beforehand, but the model was then changed after runs on closely related cycles, and a few weren't calculated. In rev-vdW-DF2 it grew the metal in 13 of 15 that did (7 if every adsorbate crowds every other, and 4 in RPBE), though two of those were only a Cu precursor's own decomposition. The count stayed at 13 until more of nitrogen's steps were added, which made it 14, but that came after these results had been seen, so the gain is no test. It grew the metal in just 2 of 12 more that had been set aside as poorer tests. It grew a conducting nitride in 2 of 10 that did, and only from 450 °C. Of 28 that gave an oxide, another nitride or nothing, it wrongly grew the conductor in 11 (4 with that crowding), and nothing in 14. With O₂ or O₃ as the only co-reactant, all 12 processes of Co, Cu, Ni and W really gave oxides, but it gave the metal in 7. It was off by a mean 122 K (23% of the absolute temperature; +89 K with its sign) in 11 lowest reported temperatures of growth, most of all on the nitrides, against 79 K for guessing their median. In 11 temperatures of decomposition, many only bounds and none on Cu or Ni, it was off by 264 K (51%; +264 K), or 135 K (26%; +84 K) with graphite, against 66 K. Those figures count as 650 °C the 2 that didn't grow below that, and the 7 that didn't decompose (1 with graphite)."], "members": [{"member": "Al(CH3)3", "note": "None up to 923 K in rev-vdW-DF2, r²SCAN+rVV10, optB88-vdW and RPBE. In the model all sites are alike, and each fragment and top has the best place that was found, so on this face every site can act as the step's edge, and the terraces have no paths of their own. The precursor's carbon has no sink in the model's main runs, so any that stays shuts the face, and limits the growth by assumption. A lack of deposition by the precursor alone, or a window's upper end, is therefore no sign that it's stable. In the other limit, if its carbon can also become graphite with no barrier, which may be too easy, the precursor alone first goes on depositing at 250 °C in rev-vdW-DF2. Only bare C atoms and chains become graphite, so any other fragments can jam the face, and delay that by over 100 K."}, {"member": "B2H6", "note": "None up to 923 K in rev-vdW-DF2, r²SCAN+rVV10, optB88-vdW and RPBE. In the model all sites are alike, and each fragment and top has the best place that was found, so on this face every site can act as the step's edge, and the terraces have no paths of their own. The precursor's carbon has no sink in the model's main runs, so any that stays shuts the face, and limits the growth by assumption. A lack of deposition by the precursor alone, or a window's upper end, is therefore no sign that it's stable. In the other limit, if its carbon can also become graphite with no barrier, which may be too easy, the precursor alone first goes on depositing at 250 °C in rev-vdW-DF2. Only bare C atoms and chains become graphite, so any other fragments can jam the face, and delay that by over 100 K. Near or below the simulated amounts of B*, DFT's layers rebuild the face or react, so their saturation is unsure, and a real face may go on reacting."}, {"member": "CH3OH", "note": "None up to 923 K in rev-vdW-DF2, r²SCAN+rVV10, optB88-vdW and RPBE. In the model all sites are alike, and each fragment and top has the best place that was found, so on this face every site can act as the step's edge, and the terraces have no paths of their own. The precursor's carbon has no sink in the model's main runs, so any that stays shuts the face, and limits the growth by assumption. A lack of deposition by the precursor alone, or a window's upper end, is therefore no sign that it's stable. In the other limit, if its carbon can also become graphite with no barrier, which may be too easy, the precursor alone first goes on depositing at 250 °C in rev-vdW-DF2. Only bare C atoms and chains become graphite, so any other fragments can jam the face, and delay that by over 100 K."}, {"member": "H2", "note": "None up to 923 K in rev-vdW-DF2, r²SCAN+rVV10, optB88-vdW and RPBE. The cycles already deposit from 523 K in rev-vdW-DF2 (solid C), 473 K in r²SCAN+rVV10 (solid C) and 523 K in optB88-vdW (solid C), and only the favouring of that solid keeps this from counting. How much of it would form wasn't calculated. In the model all sites are alike, and each fragment and top has the best place that was found, so on this face every site can act as the step's edge, and the terraces have no paths of their own. The precursor's carbon has no sink in the model's main runs, so any that stays shuts the face, and limits the growth by assumption. A lack of deposition by the precursor alone, or a window's upper end, is therefore no sign that it's stable. In the other limit, if its carbon can also become graphite with no barrier, which may be too easy, the precursor alone first goes on depositing at 250 °C in rev-vdW-DF2. Only bare C atoms and chains become graphite, so any other fragments can jam the face, and delay that by over 100 K."}, {"member": "H2O", "note": "With shared crowding, 548 K. At 300 °C rev-vdW-DF2 favours solid C after Ru(acac)2(CO)2, by 0.56 eV an atom; and RuO2 after H2O, by 0.13 eV an atom. The model keeps such atoms on top, for another dose to remove, so a real film may be less pure, or that solid. In the model all sites are alike, and each fragment and top has the best place that was found, so on this face every site can act as the step's edge, and the terraces have no paths of their own. The precursor's carbon has no sink in the model's main runs, so any that stays shuts the face, and limits the growth by assumption. A lack of deposition by the precursor alone, or a window's upper end, is therefore no sign that it's stable. In the other limit, if its carbon can also become graphite with no barrier, which may be too easy, the precursor alone first goes on depositing at 250 °C in rev-vdW-DF2. Only bare C atoms and chains become graphite, so any other fragments can jam the face, and delay that by over 100 K. At 75 °C in r²SCAN+rVV10 the cycles don't settle, but swing, and their mean is given. Such swings need the model's uniform layer, and may not be real.", "rev-vdW-DF2": 473.0, "r²SCAN+rVV10": 498.0, "optB88-vdW": 498.0, "RPBE": 448.0}, {"member": "HCOOH", "note": "With shared crowding, 548 K. At 325 °C rev-vdW-DF2 favours solid C after Ru(acac)2(CO)2, by 0.53 eV an atom. The model keeps such atoms on top, for another dose to remove, so a real film may be less pure, or that solid. In the model all sites are alike, and each fragment and top has the best place that was found, so on this face every site can act as the step's edge, and the terraces have no paths of their own. The precursor's carbon has no sink in the model's main runs, so any that stays shuts the face, and limits the growth by assumption. A lack of deposition by the precursor alone, or a window's upper end, is therefore no sign that it's stable. In the other limit, if its carbon can also become graphite with no barrier, which may be too easy, the precursor alone first goes on depositing at 250 °C in rev-vdW-DF2. Only bare C atoms and chains become graphite, so any other fragments can jam the face, and delay that by over 100 K.", "rev-vdW-DF2": 498.0, "r²SCAN+rVV10": 498.0, "optB88-vdW": 498.0, "RPBE": 448.0}, {"member": "N2H4", "note": "None up to 923 K in RPBE. With shared crowding, 748 K. The cycles already deposit from 673 K in r²SCAN+rVV10 (solid C) and 623 K in optB88-vdW (solid C), and only the favouring of that solid keeps this from counting. How much of it would form wasn't calculated. At 400 °C rev-vdW-DF2 favours solid C after Ru(acac)2(CO)2, by 0.40 eV an atom. The model keeps such atoms on top, for another dose to remove, so a real film may be less pure, or that solid. In the model all sites are alike, and each fragment and top has the best place that was found, so on this face every site can act as the step's edge, and the terraces have no paths of their own. The precursor's carbon has no sink in the model's main runs, so any that stays shuts the face, and limits the growth by assumption. A lack of deposition by the precursor alone, or a window's upper end, is therefore no sign that it's stable. In the other limit, if its carbon can also become graphite with no barrier, which may be too easy, the precursor alone first goes on depositing at 250 °C in rev-vdW-DF2. Only bare C atoms and chains become graphite, so any other fragments can jam the face, and delay that by over 100 K.", "rev-vdW-DF2": 648.0, "r²SCAN+rVV10": 698.0, "optB88-vdW": 673.0}, {"member": "NH3", "note": "None up to 923 K in RPBE. With shared crowding, 873 K. The cycles already deposit from 698 K in rev-vdW-DF2 (solid C), 748 K in r²SCAN+rVV10 (solid C) and 698 K in optB88-vdW (solid C), and only the favouring of that solid keeps this from counting. How much of it would form wasn't calculated. In the model all sites are alike, and each fragment and top has the best place that was found, so on this face every site can act as the step's edge, and the terraces have no paths of their own. The precursor's carbon has no sink in the model's main runs, so any that stays shuts the face, and limits the growth by assumption. A lack of deposition by the precursor alone, or a window's upper end, is therefore no sign that it's stable. In the other limit, if its carbon can also become graphite with no barrier, which may be too easy, the precursor alone first goes on depositing at 250 °C in rev-vdW-DF2. Only bare C atoms and chains become graphite, so any other fragments can jam the face, and delay that by over 100 K.", "rev-vdW-DF2": 748.0, "r²SCAN+rVV10": 773.0, "optB88-vdW": 723.0}, {"member": "O2", "note": "With shared crowding, none. At 325 °C rev-vdW-DF2 favours solid C after Ru(acac)2(CO)2, by 0.51 eV an atom; and RuO2 after O2, by 0.66 eV an atom. The model keeps such atoms on top, for another dose to remove, so a real film may be less pure, or that solid. In the model all sites are alike, and each fragment and top has the best place that was found, so on this face every site can act as the step's edge, and the terraces have no paths of their own. The precursor's carbon has no sink in the model's main runs, so any that stays shuts the face, and limits the growth by assumption. A lack of deposition by the precursor alone, or a window's upper end, is therefore no sign that it's stable. In the other limit, if its carbon can also become graphite with no barrier, which may be too easy, the precursor alone first goes on depositing at 250 °C in rev-vdW-DF2. Only bare C atoms and chains become graphite, so any other fragments can jam the face, and delay that by over 100 K. RuO2 or RuO3 leaves as fast as its vapour pressure in the model allows at 550 to 650 °C in rev-vdW-DF2; 600 to 650 °C in r²SCAN+rVV10; 525 to 650 °C in optB88-vdW; 400 to 575 °C in RPBE. That rate is an upper bound, and the pressure can be several powers of ten off, so any etching, onset or end of growth there is unsure. Up to 400 °C the film is etched as RuO4 in only some functionals (250 to 400 °C in RPBE), so that may be their error. Near or below the simulated amounts of O*, DFT's layers rebuild the face or react, so their saturation is unsure, and a real face may go on reacting.", "rev-vdW-DF2": 498.0, "r²SCAN+rVV10": 448.0, "optB88-vdW": 498.0, "RPBE": 448.0}, {"member": "O2 and then H2", "note": "With shared crowding, 523 K. At 300 °C rev-vdW-DF2 favours solid C after Ru(acac)2(CO)2, by 0.53 eV an atom; and RuO2 after O2, by 0.68 eV an atom. The model keeps such atoms on top, for another dose to remove, so a real film may be less pure, or that solid. In the model all sites are alike, and each fragment and top has the best place that was found, so on this face every site can act as the step's edge, and the terraces have no paths of their own. The precursor's carbon has no sink in the model's main runs, so any that stays shuts the face, and limits the growth by assumption. A lack of deposition by the precursor alone, or a window's upper end, is therefore no sign that it's stable. In the other limit, if its carbon can also become graphite with no barrier, which may be too easy, the precursor alone first goes on depositing at 250 °C in rev-vdW-DF2. Only bare C atoms and chains become graphite, so any other fragments can jam the face, and delay that by over 100 K. RuO2 or RuO3 leaves as fast as its vapour pressure in the model allows at 550 to 650 °C in rev-vdW-DF2; 600 to 650 °C in r²SCAN+rVV10; 525 to 650 °C in optB88-vdW; 400 to 575 °C in RPBE. That rate is an upper bound, and the pressure can be several powers of ten off, so any etching, onset or end of growth there is unsure. Up to 400 °C the film is etched as RuO4 in only some functionals (225 to 400 °C in RPBE), so that may be their error.", "rev-vdW-DF2": 448.0, "r²SCAN+rVV10": 448.0, "optB88-vdW": 448.0, "RPBE": 448.0}, {"member": "O3", "note": "With shared crowding, none. At 325 °C rev-vdW-DF2 favours solid C after Ru(acac)2(CO)2, by 0.51 eV an atom; and RuO2 after O3, by 0.66 eV an atom. The model keeps such atoms on top, for another dose to remove, so a real film may be less pure, or that solid. In the model all sites are alike, and each fragment and top has the best place that was found, so on this face every site can act as the step's edge, and the terraces have no paths of their own. The precursor's carbon has no sink in the model's main runs, so any that stays shuts the face, and limits the growth by assumption. A lack of deposition by the precursor alone, or a window's upper end, is therefore no sign that it's stable. In the other limit, if its carbon can also become graphite with no barrier, which may be too easy, the precursor alone first goes on depositing at 250 °C in rev-vdW-DF2. Only bare C atoms and chains become graphite, so any other fragments can jam the face, and delay that by over 100 K. RuO2 or RuO3 leaves as fast as its vapour pressure in the model allows at 550 to 650 °C in rev-vdW-DF2; 600 to 650 °C in r²SCAN+rVV10; 525 to 650 °C in optB88-vdW; 400 to 600 °C in RPBE. That rate is an upper bound, and the pressure can be several powers of ten off, so any etching, onset or end of growth there is unsure. Up to 400 °C the film is etched as RuO4 in only some functionals (250 to 400 °C in RPBE), so that may be their error. Near or below the simulated amounts of O*, DFT's layers rebuild the face or react, so their saturation is unsure, and a real face may go on reacting.", "rev-vdW-DF2": 498.0, "r²SCAN+rVV10": 448.0, "optB88-vdW": 498.0, "RPBE": 448.0}, {"member": "O3 and then H2", "note": "With shared crowding, 523 K. At 300 °C rev-vdW-DF2 favours solid C after Ru(acac)2(CO)2, by 0.53 eV an atom; and RuO2 after O3, by 0.68 eV an atom. The model keeps such atoms on top, for another dose to remove, so a real film may be less pure, or that solid. In the model all sites are alike, and each fragment and top has the best place that was found, so on this face every site can act as the step's edge, and the terraces have no paths of their own. The precursor's carbon has no sink in the model's main runs, so any that stays shuts the face, and limits the growth by assumption. A lack of deposition by the precursor alone, or a window's upper end, is therefore no sign that it's stable. In the other limit, if its carbon can also become graphite with no barrier, which may be too easy, the precursor alone first goes on depositing at 250 °C in rev-vdW-DF2. Only bare C atoms and chains become graphite, so any other fragments can jam the face, and delay that by over 100 K. RuO2 or RuO3 leaves as fast as its vapour pressure in the model allows at 550 to 650 °C in rev-vdW-DF2; 600 to 650 °C in r²SCAN+rVV10; 525 to 650 °C in optB88-vdW; 400 to 600 °C in RPBE. That rate is an upper bound, and the pressure can be several powers of ten off, so any etching, onset or end of growth there is unsure. Up to 400 °C the film is etched as RuO4 in only some functionals (225 to 400 °C in RPBE), so that may be their error.", "rev-vdW-DF2": 448.0, "r²SCAN+rVV10": 448.0, "optB88-vdW": 448.0, "RPBE": 448.0}, {"member": "Si2H6", "note": "None up to 923 K in rev-vdW-DF2, r²SCAN+rVV10, optB88-vdW and RPBE. In the model all sites are alike, and each fragment and top has the best place that was found, so on this face every site can act as the step's edge, and the terraces have no paths of their own. The precursor's carbon has no sink in the model's main runs, so any that stays shuts the face, and limits the growth by assumption. A lack of deposition by the precursor alone, or a window's upper end, is therefore no sign that it's stable. In the other limit, if its carbon can also become graphite with no barrier, which may be too easy, the precursor alone first goes on depositing at 250 °C in rev-vdW-DF2. Only bare C atoms and chains become graphite, so any other fragments can jam the face, and delay that by over 100 K. Near or below the simulated amounts of Si*, DFT's layers rebuild the face or react, so their saturation is unsure, and a real face may go on reacting."}, {"member": "SiH4", "note": "None up to 923 K in rev-vdW-DF2, r²SCAN+rVV10, optB88-vdW and RPBE. In the model all sites are alike, and each fragment and top has the best place that was found, so on this face every site can act as the step's edge, and the terraces have no paths of their own. The precursor's carbon has no sink in the model's main runs, so any that stays shuts the face, and limits the growth by assumption. A lack of deposition by the precursor alone, or a window's upper end, is therefore no sign that it's stable. In the other limit, if its carbon can also become graphite with no barrier, which may be too easy, the precursor alone first goes on depositing at 250 °C in rev-vdW-DF2. Only bare C atoms and chains become graphite, so any other fragments can jam the face, and delay that by over 100 K. Near or below the simulated amounts of Si*, DFT's layers rebuild the face or react, so their saturation is unsure, and a real face may go on reacting."}], "agreement": {"margin": 25.0, "all methods but RPBE": {"on_each_member's_sign": {"agree": 8, "disagree": 0}, "on_each_pair's_order": {"agree": 15, "disagree": 0, "too_close_to_tell": 13}}, "all methods": {"on_each_member's_sign": {"agree": 8, "disagree": 0}, "on_each_pair's_order": {"agree": 13, "disagree": 0, "too_close_to_tell": 15}}, "r²SCAN+rVV10 against rev-vdW-DF2": {"on_each_member's_sign": {"agree": 8, "disagree": 0}, "on_each_pair's_order": {"agree": 15, "disagree": 0, "too_close_to_tell": 13}, "mean_difference": 0.0, "mean_absolute_difference_as_percent_of_the_mean_size": 4.7, "mean_absolute_difference_in_changes_between_members_as_percent_of_their_mean_size": 36.2}, "optB88-vdW against rev-vdW-DF2": {"on_each_member's_sign": {"agree": 8, "disagree": 0}, "on_each_pair's_order": {"agree": 19, "disagree": 0, "too_close_to_tell": 9}, "mean_difference": 3.12, "mean_absolute_difference_as_percent_of_the_mean_size": 1.8, "mean_absolute_difference_in_changes_between_members_as_percent_of_their_mean_size": 15.0}, "RPBE against rev-vdW-DF2": {"on_each_member's_sign": {"agree": 6, "disagree": 0}, "on_each_pair's_order": {"agree": 0, "disagree": 0, "too_close_to_tell": 15}, "mean_difference": -29.2, "mean_absolute_difference_as_percent_of_the_mean_size": 6.1, "mean_absolute_difference_in_changes_between_members_as_percent_of_their_mean_size": 100.0}}}, {"quantity": "the width of the film's window of self-limited growth up to 400 °C, in K (25 for each temperature in it)", "methods_and_checks": ["Our own mean-field simulations of thermal ALD on one face of the film, every 25 °C from 50 to 650 °C, with rate constants from plane-wave DFT: rev-vdW-DF2's structures and vibrations, and each functional's single points. Doses are 10 Pa of the precursor for 2 s and 100 Pa of each co-reactant for 10 s. optB88-vdW is close kin to rev-vdW-DF2, and RPBE has no dispersion, which can give a molecule a false barrier to landing. The model has only the film's own surface and buries free carbon only where a quantity says so, so it can miss the decomposition that ends a real window. It assumes that by-products never return, so that an uphill cycle can run, that a dose of Si or B limits itself, and that just one layer of a compound film can react in a cycle, and mixes freely. It also assumes that H and a co-reactant's own species don't crowd the precursor's, though in DFT's layers they do. Many windows rest on that, so a note gives rev-vdW-DF2's value with shared crowding where it differs. Each cycle has its own list of steps, whose choice can change a carbon-bearing precursor's growth hundreds of times, and decide whether there is any. A full layer can jam, since a step's products need their whole size in it, which can give a false lack of growth. Growth can be very sensitive to those sizes: making one residue 7% smaller cut one cycle's a hundredfold, and giving fragments that differ only in H their own sizes, in place of one, moved some onsets by over 200 K, in several functionals alike. Growth counts as the film's where it's near its composition, the precursor doesn't go on depositing with its residues, and no one foreign solid stays favoured, with over one atom a nm² of its foreign elements on the face, through all the doses (in unlimited growth, the precursor's) of the last cycle, or of most of the last ones where they swing. One usually is after some dose, so a real film may be impure. Growth doesn't count as self-limited where a longer dose of the precursor, or of a co-reactant with Al or Zn, was found to raise the deposit steeply, to several layers. All four functionals put every checked deposition from a halide, a carbonyl or RuO4 too far uphill, by about half of its enthalpy's mean size, so a lack of growth, or etching, may be false even where they agree. This model missed our pass mark against published processes (70% of each outcome right, and temperatures within 50 K, better than guessing their median and 75% in order). So did an earlier version, whose cases guided its changes. It ran at its own doses, on flat faces, and is fitted to no case, but wasn't built blind to any. Growth counted, self-limited or not, at any temperature that the paper tried, unless one foreign solid stayed favoured. The figures are rev-vdW-DF2's. Its new cases are too few for a pass. Of 6 processes that grew the metal, it grew it in 3, but all of those are just old cases with one more dose. In 6 that grew an oxide or a nitride, it grew no metal, but nothing else either. For 7 precursors, its temperatures of decomposition were a mean 219 K from the published ones (42% of the absolute temperature; +162 K with its sign), or 120 K (23%; +40 K) if their carbon can become graphite, against 85 K for guessing their median. Many of the published ones are only upper bounds, and one is disputed. On the old cases, which are no test of the changes, it grew the metal in 19 of the 24 that did (RPBE in 4, and rev-vdW-DF2 in 2 if every adsorbate crowds every other), and wrongly in 3 of the 11 that didn't. It was off by 78 K (16%; +58 K) in 18 lowest reported temperatures of growth, against 47 K for guessing, and by 267 K (50%; +255 K) in 8 of decomposition, or 126 K (24%; +37 K) with graphite, against 86 K. Temperatures outside 50 to 650 °C count as those ends, and without graphite 9 of the 15 precursors didn't decompose below 650 °C. Most of the processes that grew the metal burn the ligands of Ru, Rh or Ir, and none confirms the model's growth from a chloride, or of a silicide or an aluminide. The model also missed our pass mark on published processes for Co, Cu, Ni, Pt, W and four nitrides, with no silicide or aluminide among them. They were listed beforehand, but the model was then changed after runs on closely related cycles, and a few weren't calculated. In rev-vdW-DF2 it grew the metal in 13 of 15 that did (7 if every adsorbate crowds every other, and 4 in RPBE), though two of those were only a Cu precursor's own decomposition. The count stayed at 13 until more of nitrogen's steps were added, which made it 14, but that came after these results had been seen, so the gain is no test. It grew the metal in just 2 of 12 more that had been set aside as poorer tests. It grew a conducting nitride in 2 of 10 that did, and only from 450 °C. Of 28 that gave an oxide, another nitride or nothing, it wrongly grew the conductor in 11 (4 with that crowding), and nothing in 14. With O₂ or O₃ as the only co-reactant, all 12 processes of Co, Cu, Ni and W really gave oxides, but it gave the metal in 7. It was off by a mean 122 K (23% of the absolute temperature; +89 K with its sign) in 11 lowest reported temperatures of growth, most of all on the nitrides, against 79 K for guessing their median. In 11 temperatures of decomposition, many only bounds and none on Cu or Ni, it was off by 264 K (51%; +264 K), or 135 K (26%; +84 K) with graphite, against 66 K. Those figures count as 650 °C the 2 that didn't grow below that, and the 7 that didn't decompose (1 with graphite)."], "members": [{"member": "Al(CH3)3", "note": "In the model all sites are alike, and each fragment and top has the best place that was found, so on this face every site can act as the step's edge, and the terraces have no paths of their own. The precursor's carbon has no sink in the model's main runs, so any that stays shuts the face, and limits the growth by assumption. A lack of deposition by the precursor alone, or a window's upper end, is therefore no sign that it's stable. In the other limit, if its carbon can also become graphite with no barrier, which may be too easy, the precursor alone first goes on depositing at 250 °C in rev-vdW-DF2. Only bare C atoms and chains become graphite, so any other fragments can jam the face, and delay that by over 100 K.", "rev-vdW-DF2": 0.0, "r²SCAN+rVV10": 0.0, "optB88-vdW": 0.0, "RPBE": 0.0}, {"member": "B2H6", "note": "In the model all sites are alike, and each fragment and top has the best place that was found, so on this face every site can act as the step's edge, and the terraces have no paths of their own. The precursor's carbon has no sink in the model's main runs, so any that stays shuts the face, and limits the growth by assumption. A lack of deposition by the precursor alone, or a window's upper end, is therefore no sign that it's stable. In the other limit, if its carbon can also become graphite with no barrier, which may be too easy, the precursor alone first goes on depositing at 250 °C in rev-vdW-DF2. Only bare C atoms and chains become graphite, so any other fragments can jam the face, and delay that by over 100 K. Near or below the simulated amounts of B*, DFT's layers rebuild the face or react, so their saturation is unsure, and a real face may go on reacting.", "rev-vdW-DF2": 0.0, "r²SCAN+rVV10": 0.0, "optB88-vdW": 0.0, "RPBE": 0.0}, {"member": "CH3OH", "note": "In the model all sites are alike, and each fragment and top has the best place that was found, so on this face every site can act as the step's edge, and the terraces have no paths of their own. The precursor's carbon has no sink in the model's main runs, so any that stays shuts the face, and limits the growth by assumption. A lack of deposition by the precursor alone, or a window's upper end, is therefore no sign that it's stable. In the other limit, if its carbon can also become graphite with no barrier, which may be too easy, the precursor alone first goes on depositing at 250 °C in rev-vdW-DF2. Only bare C atoms and chains become graphite, so any other fragments can jam the face, and delay that by over 100 K.", "rev-vdW-DF2": 0.0, "r²SCAN+rVV10": 0.0, "optB88-vdW": 0.0, "RPBE": 0.0}, {"member": "H2", "note": "In the model all sites are alike, and each fragment and top has the best place that was found, so on this face every site can act as the step's edge, and the terraces have no paths of their own. The precursor's carbon has no sink in the model's main runs, so any that stays shuts the face, and limits the growth by assumption. A lack of deposition by the precursor alone, or a window's upper end, is therefore no sign that it's stable. In the other limit, if its carbon can also become graphite with no barrier, which may be too easy, the precursor alone first goes on depositing at 250 °C in rev-vdW-DF2. Only bare C atoms and chains become graphite, so any other fragments can jam the face, and delay that by over 100 K.", "rev-vdW-DF2": 0.0, "r²SCAN+rVV10": 0.0, "optB88-vdW": 0.0, "RPBE": 0.0}, {"member": "H2O", "note": "With shared crowding, 25 K. The precursor's own deposition leaves 75 K of rev-vdW-DF2's window if its carbon can also become graphite with no barrier. At 300 °C rev-vdW-DF2 favours solid C after Ru(acac)2(CO)2, by 0.56 eV an atom; and RuO2 after H2O, by 0.13 eV an atom. The model keeps such atoms on top, for another dose to remove, so a real film may be less pure, or that solid. In the model all sites are alike, and each fragment and top has the best place that was found, so on this face every site can act as the step's edge, and the terraces have no paths of their own. The precursor's carbon has no sink in the model's main runs, so any that stays shuts the face, and limits the growth by assumption. A lack of deposition by the precursor alone, or a window's upper end, is therefore no sign that it's stable. In the other limit, if its carbon can also become graphite with no barrier, which may be too easy, the precursor alone first goes on depositing at 250 °C in rev-vdW-DF2. Only bare C atoms and chains become graphite, so any other fragments can jam the face, and delay that by over 100 K. At 75 °C in r²SCAN+rVV10 the cycles don't settle, but swing, and their mean is given. Such swings need the model's uniform layer, and may not be real.", "rev-vdW-DF2": 225.0, "r²SCAN+rVV10": 200.0, "optB88-vdW": 200.0, "RPBE": 225.0}, {"member": "HCOOH", "note": "With shared crowding, 50 K. The precursor's own deposition leaves 25 K of rev-vdW-DF2's window if its carbon can also become graphite with no barrier. At 325 °C rev-vdW-DF2 favours solid C after Ru(acac)2(CO)2, by 0.53 eV an atom. The model keeps such atoms on top, for another dose to remove, so a real film may be less pure, or that solid. In the model all sites are alike, and each fragment and top has the best place that was found, so on this face every site can act as the step's edge, and the terraces have no paths of their own. The precursor's carbon has no sink in the model's main runs, so any that stays shuts the face, and limits the growth by assumption. A lack of deposition by the precursor alone, or a window's upper end, is therefore no sign that it's stable. In the other limit, if its carbon can also become graphite with no barrier, which may be too easy, the precursor alone first goes on depositing at 250 °C in rev-vdW-DF2. Only bare C atoms and chains become graphite, so any other fragments can jam the face, and delay that by over 100 K.", "rev-vdW-DF2": 200.0, "r²SCAN+rVV10": 200.0, "optB88-vdW": 200.0, "RPBE": 225.0}, {"member": "N2H4", "note": "With shared crowding, 0 K. The precursor's own deposition leaves 0 K of rev-vdW-DF2's window if its carbon can also become graphite with no barrier. At 400 °C rev-vdW-DF2 favours solid C after Ru(acac)2(CO)2, by 0.40 eV an atom. The model keeps such atoms on top, for another dose to remove, so a real film may be less pure, or that solid. In the model all sites are alike, and each fragment and top has the best place that was found, so on this face every site can act as the step's edge, and the terraces have no paths of their own. The precursor's carbon has no sink in the model's main runs, so any that stays shuts the face, and limits the growth by assumption. A lack of deposition by the precursor alone, or a window's upper end, is therefore no sign that it's stable. In the other limit, if its carbon can also become graphite with no barrier, which may be too easy, the precursor alone first goes on depositing at 250 °C in rev-vdW-DF2. Only bare C atoms and chains become graphite, so any other fragments can jam the face, and delay that by over 100 K.", "rev-vdW-DF2": 50.0, "r²SCAN+rVV10": 0.0, "optB88-vdW": 25.0, "RPBE": 0.0}, {"member": "NH3", "note": "In the model all sites are alike, and each fragment and top has the best place that was found, so on this face every site can act as the step's edge, and the terraces have no paths of their own. The precursor's carbon has no sink in the model's main runs, so any that stays shuts the face, and limits the growth by assumption. A lack of deposition by the precursor alone, or a window's upper end, is therefore no sign that it's stable. In the other limit, if its carbon can also become graphite with no barrier, which may be too easy, the precursor alone first goes on depositing at 250 °C in rev-vdW-DF2. Only bare C atoms and chains become graphite, so any other fragments can jam the face, and delay that by over 100 K.", "rev-vdW-DF2": 0.0, "r²SCAN+rVV10": 0.0, "optB88-vdW": 0.0, "RPBE": 0.0}, {"member": "O2", "note": "With shared crowding, 0 K. The precursor's own deposition leaves 50 K of rev-vdW-DF2's window if its carbon can also become graphite with no barrier. At 325 °C rev-vdW-DF2 favours solid C after Ru(acac)2(CO)2, by 0.51 eV an atom; and RuO2 after O2, by 0.66 eV an atom. The model keeps such atoms on top, for another dose to remove, so a real film may be less pure, or that solid. In the model all sites are alike, and each fragment and top has the best place that was found, so on this face every site can act as the step's edge, and the terraces have no paths of their own. The precursor's carbon has no sink in the model's main runs, so any that stays shuts the face, and limits the growth by assumption. A lack of deposition by the precursor alone, or a window's upper end, is therefore no sign that it's stable. In the other limit, if its carbon can also become graphite with no barrier, which may be too easy, the precursor alone first goes on depositing at 250 °C in rev-vdW-DF2. Only bare C atoms and chains become graphite, so any other fragments can jam the face, and delay that by over 100 K. RuO2 or RuO3 leaves as fast as its vapour pressure in the model allows at 550 to 650 °C in rev-vdW-DF2; 600 to 650 °C in r²SCAN+rVV10; 525 to 650 °C in optB88-vdW; 400 to 575 °C in RPBE. That rate is an upper bound, and the pressure can be several powers of ten off, so any etching, onset or end of growth there is unsure. Up to 400 °C the film is etched as RuO4 in only some functionals (250 to 400 °C in RPBE), so that may be their error. Near or below the simulated amounts of O*, DFT's layers rebuild the face or react, so their saturation is unsure, and a real face may go on reacting.", "rev-vdW-DF2": 200.0, "r²SCAN+rVV10": 250.0, "optB88-vdW": 200.0, "RPBE": 25.0}, {"member": "O2 and then H2", "note": "With shared crowding, 175 K. The precursor's own deposition leaves 75 K of rev-vdW-DF2's window if its carbon can also become graphite with no barrier. At 300 °C rev-vdW-DF2 favours solid C after Ru(acac)2(CO)2, by 0.53 eV an atom; and RuO2 after O2, by 0.68 eV an atom. The model keeps such atoms on top, for another dose to remove, so a real film may be less pure, or that solid. In the model all sites are alike, and each fragment and top has the best place that was found, so on this face every site can act as the step's edge, and the terraces have no paths of their own. The precursor's carbon has no sink in the model's main runs, so any that stays shuts the face, and limits the growth by assumption. A lack of deposition by the precursor alone, or a window's upper end, is therefore no sign that it's stable. In the other limit, if its carbon can also become graphite with no barrier, which may be too easy, the precursor alone first goes on depositing at 250 °C in rev-vdW-DF2. Only bare C atoms and chains become graphite, so any other fragments can jam the face, and delay that by over 100 K. RuO2 or RuO3 leaves as fast as its vapour pressure in the model allows at 550 to 650 °C in rev-vdW-DF2; 600 to 650 °C in r²SCAN+rVV10; 525 to 650 °C in optB88-vdW; 400 to 575 °C in RPBE. That rate is an upper bound, and the pressure can be several powers of ten off, so any etching, onset or end of growth there is unsure. Up to 400 °C the film is etched as RuO4 in only some functionals (225 to 400 °C in RPBE), so that may be their error.", "rev-vdW-DF2": 250.0, "r²SCAN+rVV10": 250.0, "optB88-vdW": 250.0, "RPBE": 25.0}, {"member": "O3", "note": "With shared crowding, 0 K. The precursor's own deposition leaves 50 K of rev-vdW-DF2's window if its carbon can also become graphite with no barrier. At 325 °C rev-vdW-DF2 favours solid C after Ru(acac)2(CO)2, by 0.51 eV an atom; and RuO2 after O3, by 0.66 eV an atom. The model keeps such atoms on top, for another dose to remove, so a real film may be less pure, or that solid. In the model all sites are alike, and each fragment and top has the best place that was found, so on this face every site can act as the step's edge, and the terraces have no paths of their own. The precursor's carbon has no sink in the model's main runs, so any that stays shuts the face, and limits the growth by assumption. A lack of deposition by the precursor alone, or a window's upper end, is therefore no sign that it's stable. In the other limit, if its carbon can also become graphite with no barrier, which may be too easy, the precursor alone first goes on depositing at 250 °C in rev-vdW-DF2. Only bare C atoms and chains become graphite, so any other fragments can jam the face, and delay that by over 100 K. RuO2 or RuO3 leaves as fast as its vapour pressure in the model allows at 550 to 650 °C in rev-vdW-DF2; 600 to 650 °C in r²SCAN+rVV10; 525 to 650 °C in optB88-vdW; 400 to 600 °C in RPBE. That rate is an upper bound, and the pressure can be several powers of ten off, so any etching, onset or end of growth there is unsure. Up to 400 °C the film is etched as RuO4 in only some functionals (250 to 400 °C in RPBE), so that may be their error. Near or below the simulated amounts of O*, DFT's layers rebuild the face or react, so their saturation is unsure, and a real face may go on reacting.", "rev-vdW-DF2": 200.0, "r²SCAN+rVV10": 250.0, "optB88-vdW": 200.0, "RPBE": 25.0}, {"member": "O3 and then H2", "note": "With shared crowding, 175 K. The precursor's own deposition leaves 75 K of rev-vdW-DF2's window if its carbon can also become graphite with no barrier. At 300 °C rev-vdW-DF2 favours solid C after Ru(acac)2(CO)2, by 0.53 eV an atom; and RuO2 after O3, by 0.68 eV an atom. The model keeps such atoms on top, for another dose to remove, so a real film may be less pure, or that solid. In the model all sites are alike, and each fragment and top has the best place that was found, so on this face every site can act as the step's edge, and the terraces have no paths of their own. The precursor's carbon has no sink in the model's main runs, so any that stays shuts the face, and limits the growth by assumption. A lack of deposition by the precursor alone, or a window's upper end, is therefore no sign that it's stable. In the other limit, if its carbon can also become graphite with no barrier, which may be too easy, the precursor alone first goes on depositing at 250 °C in rev-vdW-DF2. Only bare C atoms and chains become graphite, so any other fragments can jam the face, and delay that by over 100 K. RuO2 or RuO3 leaves as fast as its vapour pressure in the model allows at 550 to 650 °C in rev-vdW-DF2; 600 to 650 °C in r²SCAN+rVV10; 525 to 650 °C in optB88-vdW; 400 to 600 °C in RPBE. That rate is an upper bound, and the pressure can be several powers of ten off, so any etching, onset or end of growth there is unsure. Up to 400 °C the film is etched as RuO4 in only some functionals (225 to 400 °C in RPBE), so that may be their error.", "rev-vdW-DF2": 250.0, "r²SCAN+rVV10": 250.0, "optB88-vdW": 250.0, "RPBE": 25.0}, {"member": "Si2H6", "note": "In the model all sites are alike, and each fragment and top has the best place that was found, so on this face every site can act as the step's edge, and the terraces have no paths of their own. The precursor's carbon has no sink in the model's main runs, so any that stays shuts the face, and limits the growth by assumption. A lack of deposition by the precursor alone, or a window's upper end, is therefore no sign that it's stable. In the other limit, if its carbon can also become graphite with no barrier, which may be too easy, the precursor alone first goes on depositing at 250 °C in rev-vdW-DF2. Only bare C atoms and chains become graphite, so any other fragments can jam the face, and delay that by over 100 K. Near or below the simulated amounts of Si*, DFT's layers rebuild the face or react, so their saturation is unsure, and a real face may go on reacting.", "rev-vdW-DF2": 0.0, "r²SCAN+rVV10": 0.0, "optB88-vdW": 0.0, "RPBE": 0.0}, {"member": "SiH4", "note": "In the model all sites are alike, and each fragment and top has the best place that was found, so on this face every site can act as the step's edge, and the terraces have no paths of their own. The precursor's carbon has no sink in the model's main runs, so any that stays shuts the face, and limits the growth by assumption. A lack of deposition by the precursor alone, or a window's upper end, is therefore no sign that it's stable. In the other limit, if its carbon can also become graphite with no barrier, which may be too easy, the precursor alone first goes on depositing at 250 °C in rev-vdW-DF2. Only bare C atoms and chains become graphite, so any other fragments can jam the face, and delay that by over 100 K. Near or below the simulated amounts of Si*, DFT's layers rebuild the face or react, so their saturation is unsure, and a real face may go on reacting.", "rev-vdW-DF2": 0.0, "r²SCAN+rVV10": 0.0, "optB88-vdW": 0.0, "RPBE": 0.0}], "agreement": {"margin": 25.0, "all methods but RPBE": {"on_each_member's_sign": {"agree": 6, "disagree": 0, "too_close_to_tell": 8}, "on_each_pair's_order": {"agree": 50, "disagree": 0, "too_close_to_tell": 41}}, "all methods": {"on_each_member's_sign": {"agree": 2, "disagree": 0, "too_close_to_tell": 12}, "on_each_pair's_order": {"agree": 16, "disagree": 8, "too_close_to_tell": 67}}, "r²SCAN+rVV10 against rev-vdW-DF2": {"on_each_member's_sign": {"agree": 6, "disagree": 0, "too_close_to_tell": 8}, "on_each_pair's_order": {"agree": 50, "disagree": 0, "too_close_to_tell": 41}, "mean_difference": 1.79, "mean_absolute_difference_as_percent_of_the_mean_size": 12.7, "mean_absolute_difference_in_changes_between_members_as_percent_of_their_mean_size": 19.2}, "optB88-vdW against rev-vdW-DF2": {"on_each_member's_sign": {"agree": 6, "disagree": 0, "too_close_to_tell": 8}, "on_each_pair's_order": {"agree": 54, "disagree": 0, "too_close_to_tell": 37}, "mean_difference": -3.57, "mean_absolute_difference_as_percent_of_the_mean_size": 3.6, "mean_absolute_difference_in_changes_between_members_as_percent_of_their_mean_size": 5.4}, "RPBE against rev-vdW-DF2": {"on_each_member's_sign": {"agree": 2, "disagree": 0, "too_close_to_tell": 12}, "on_each_pair's_order": {"agree": 16, "disagree": 2, "too_close_to_tell": 73}, "mean_difference": -58.9, "mean_absolute_difference_as_percent_of_the_mean_size": 63.6, "mean_absolute_difference_in_changes_between_members_as_percent_of_their_mean_size": 79.2}}}]}